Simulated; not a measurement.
{"series": "The size of Ir on a site of Ge in crystals with a gap, at the charge 0", "what_changes": "the host", "about": "These values are gathered from the members' own records, and the series may have further members that aren't given here. A pair of members is compared in the methods that have both. The methods disagree on it if two put it in opposite orders, each by more than any stated margin, and it's otherwise too close to tell if one is within that margin. Signs are counted likewise. A percentage is null where the mean size is within the margin. Agreement between methods doesn't show that they're right.", "quantities": [{"quantity": "the relaxation volume, in Å³", "methods_and_checks": ["Plane-wave PAW DFT, from supercells' stresses, with each method on its own lattice. Against measurements, and as a share of their mean size, HSE06 missed the volumes of 12 dopants in Si, Ge, GaAs and diamond by 20% on average, the pressure shifts of 16 levels in Si, Ge, GaAs and InP by 19%, and the traceless dipoles of 6 defects in Si and diamond by 26%, with every clear sign right. Most of those levels' shifts are largely the band's own. No other host was checked, and so no oxide or nitride."], "members": [{"member": "germanium", "note": "This volume may depend on the supercell."}, {"member": "rutile GeO2", "HSE06": 4.4, "DD-r²SCAN": 4.7, "r²SCAN": 4.8}]}]}